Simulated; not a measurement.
{"reaction": "Mo((CH3)3CN)2(N(CH3)2)2 + SiH2Cl2 → Mo(SiH2ClNC(CH3)3)((CH3)3CN)(N(CH3)2)2Cl", "what": "Addition in the gas: the Si–Cl bond of SiH2Cl2 adds across Mo=(CH3)3CN, with Cl going to Mo.", "abbreviations": {"(CH3)3CN": "tert-butylimido, bound by N"}, "about": "One reaction of two uncharged molecules in the gas. The first is a precursor for atomic layer or chemical vapour deposition, a fragment of one or the product of its earlier exchanges, and the other a co-reactant, etchant, by-product or radical that it may meet. Such reactions run where doses overlap, and are only analogues of those on a surface. The reaction was listed by rule, so the same pair may react faster in another way, and its molecules may never have been made. Each is taken as a monomer, though some, such as BH3 and many of Al's, dimerise. Formulas show which atoms are joined, and no multiple bonds.", "method": {"program": "PySCF 2.15.1, in Gaussian basis sets with density fitting. Elements beyond Kr have scalar-relativistic core potentials, and lighter ones no relativity.", "search": "The learned potential OrbMol-v2 searched each molecule's shapes, conformers and spins. It sought the path from random guesses with the bonds half made, and by drawing the free molecules together, and followed each saddle down on both sides. Isomers of one complex are taken to interconvert freely.", "structures": "The lowest few forms of each molecule and the lowest path's saddles were relaxed in ωB97X-D3(BJ), in def2-TZVP with def2-SVP on C and H. So were that path's intermediates, and the reactants' complex and the deepest one where the potential binds them by over 34 kJ/mol, in one whole spin. That functional also gave the harmonic vibrations (by finite differences), the dipoles, the Mayer bond orders and the Hirshfeld charges, whose free atoms are spherical, spin-restricted Hartree–Fock ones. A structure that is marked as repeated is ωB97X-V's instead, as are its vibrations.", "energies": "Single points on those structures in def2-TZVPD, with no counterpoise correction. ωB97M-V is the main method, and each molecule has the spin that is lowest in it. Open shells are unrestricted, and so is a singlet saddle, pair's complex or molecule with a partly filled d shell, where ωB97X-D3(BJ) finds that lower. Those states were tested for stability only in that functional, from which the others start. The d⁰ molecules of Cr, Ru and Os were tested too, unless a doubt says otherwise, but are taken as open shells only where all four functionals prefer that by 8 kJ/mol or more, since exact exchange favours it. Other singlet molecules are restricted and untested. r²SCAN has no exact exchange, and usually puts barriers too low. Spin–orbit coupling is left out, but for the levels of free O, OH and halogen atoms, which are from separate first-order PBE0 runs in our DFT code.", "thermal_terms": "Ideal gases at 1 bar, of rigid rotors with unscaled harmonic vibrations, each in one conformer. The entropy of modes under about 100 cm⁻¹ is damped by Grimme's formula. All the methods share these terms."}, "known_errors": ["Against measurements on small molecules, ωB97M-V missed three of our five marks. Its reaction enthalpies are off by 7 kJ/mol on average (8%) in 27 cases with no transition metal, which passed, and by 20 (24%) in 14 with one, which missed. Its 16 rates of abstraction are off threefold on average, which passed. Its 12 other rates are off twentyfold, and their changes between like cases by 106%, which missed. The worst are its only two of transition metals: Ti(NMe2)4 with NH3 is ten million times too slow, for no known reason, and Fe(CO)4 with H2, which changes spin, 20,000 times too fast. Its 20 activation energies are off by 7 kJ/mol (42%), which missed. In that order CCSD(T), which lacks that Ti case, is off by 6%, 16%, elevenfold, eightfold and 21%. Four more cases have no calculated rate. Nearly all the rates are of silanes and germanes, and none is of Mo, W, Ru, Rh or Ir, nor of an exchange between centres, a silylation, an addition to an oxo or a transfer of O.", "In 47 random cases with a rate, most of them small, a separate search from other random starts gave one over ten times higher in 1 (2%), by 300,000 times, and over ten times lower in 2.", "DFT refines only the potential's lowest saddle for a stage, unless that fails. "], "molecules": {"Mo((CH3)3CN)2(N(CH3)2)2": {"spin": "singlet", "charges_e": ["Mo +0.76"], "dipole_D": 0.44, "symmetry_number": 2}, "SiH2Cl2": {"spin": "singlet", "reacting_bonds": ["Si–Cl 2.04 Å, order 1.18"], "charges_e": ["Si +0.35"], "dipole_D": 1.23, "symmetry_number": 2}, "Mo(SiH2ClNC(CH3)3)((CH3)3CN)(N(CH3)2)2Cl": {"repeated": "So it was repeated in ωB97X-V, which gave any structure and vibrations here. ", "spin": "singlet", "reacting_bonds": ["Mo–Cl 2.50 Å, order 0.96", "Si–N 1.71 Å, order 1.07"], "charges_e": ["Mo +0.80", "Si +0.32"], "dipole_D": 6.36, "symmetry_number": 1}}, "the_parted_bond_in_the_product": "Si–Cl 3.26 Å, order 0.05", "reaction_enthalpy_at_298_K_kJ_mol": {"ωB97M-V": -53.1, "PW6B95-D3(BJ)": -63.0, "PBE0-D3(BJ)": -51.4, "r²SCAN-D4": -55.2, "range": "11.6 kJ/mol, 21% of their mean size", "signs": "agree"}, "of_which_zero_point_kJ_mol": 6.7, "reaction_entropy_at_298_K_J_mol_K": -218.9, "ωB97M-V_reaction_free_energy_at_1_bar_kJ_mol": {"100 °C": 28.3, "200 °C": 49.4, "300 °C": 70.1, "400 °C": 90.5}, "paths": [{"whole_spin": "singlet", "tries": 248, "path": "The lowest found, which DFT didn't confirm whole, so it has no rate. A lower one may exist.", "stages": [{"no_saddle_in_DFT": "The potential has one between the reactants' complex and the product. Its run crashed, or ran out of time or memory."}], "lowest_complexes_found": [{"what": "the reactants' complex", "enthalpy_over_the_free_reactants_at_298_K_kJ_mol": {"ωB97M-V": -36.6, "PW6B95-D3(BJ)": -39.5, "PBE0-D3(BJ)": -34.2, "r²SCAN-D4": -26.4, "range": "13.1 kJ/mol, 38% of their mean size", "signs": "agree"}, "entropy_at_298_K_J_mol_K": -216.2, "parting": ["Si–Cl 2.11 Å, order 0.94"], "forming": ["Mo–Cl 3.07 Å, order 0.25", "Si–N 3.49 Å, order 0.00"], "other_bonds_between_the_two": ["N–Si 2.02 Å, order 0.57"], "charge_on_the_first_reactants_atoms_e": 0.29}]}], "run_times": ["search over shapes, conformers and spins, with the learned potential OrbMol-v2, 2 runs (47 to 52 atoms): 395 to 592 s each on 16 vCPUs (AMD EPYC).", "ωB97X-D3(BJ) relaxations and vibrations, and single points in four functionals, in PySCF, 2 runs (47 to 52 atoms): 9,578 to 36,285 s each on 32 vCPUs (AMD EPYC, Intel Xeon).", "search over shapes, conformers and spins, with the learned potential OrbMol-v2 (5 atoms): 13 s on 4 vCPUs (Intel Xeon).", "ωB97X-D3(BJ) relaxations and vibrations, and single points in four functionals, in PySCF (5 atoms): 66 s on 4 vCPUs (AMD EPYC).", "search for a reaction's path, with the learned potential OrbMol-v2 (52 atoms): 8,258 s on 16 vCPUs (AMD EPYC).", "a saddle search in PySCF, with no result as it passed its time limit: 60,004 s on 32 vCPUs (Intel Xeon).", "a saddle search in PySCF, with no result as it passed its time limit: 60,004 s on 60 vCPUs (Intel Xeon).", "ωB97X-D3(BJ) relaxation of a complex, its vibrations, and single points in four functionals, in PySCF (52 atoms): 40,586 s on 32 vCPUs (Intel Xeon).", "search for a reaction's path, with the learned potential OrbMol-v2 (52 atoms): 4,877 s on 32 vCPUs (AMD EPYC).", "a repeat in ωB97X-V in PySCF, with no result as it passed its time limit: 60,004 s on 32 vCPUs (Intel Xeon).", "ωB97X-V relaxations and vibrations, and single points in four functionals, in PySCF (52 atoms): 29,040 s on 60 vCPUs (Intel Xeon)."]}